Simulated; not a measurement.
{"formula": "Th2ScAl3", "space_group": "P6_3/mmc", "property": "plasma frequency and Fermi velocity", "method": {"name": "r²SCAN", "program": "The DFT code and BoltzTraP2 26.3.1", "known_error": "In our tests on 28 metals, its plasma frequencies missed the measured ones by 13% in the median and were mostly too high, most of all in the magnets Fe and FeSn, at 1.7 and 2.6 times the measured."}, "notes": ["BoltzTraP2 interpolated the bands from 2760 irreducible k-points. The sums over the Fermi surface are at 300 K, without spin–orbit coupling. The plasma frequency is Drude's, unscreened. All electrons are taken to have one mean free path λ, which isn't calculated. Correlations that make electrons heavier are left out."], "values": {"plasma_frequency_eV": 2.55, "rms_fermi_velocity_1e5_m_per_s": 3.65, "resistivity_times_mean_free_path_1e-16_ohm_m2": 29.3, "lowest_plasma_frequency_eV": 2.52, "highest_plasma_frequency_eV": 2.6, "resistivity_times_mean_free_path_along_best_axis_1e-16_ohm_m2": 29.1, "resistivity_times_mean_free_path_along_worst_axis_1e-16_ohm_m2": 29.7}, "structure": {"cell": {"a": 5.846, "c": 9.362}, "sites": [["Th", "4f", "1/3", "2/3", 0.0547], ["Sc", "2a", 0, 0, 0], ["Al", "6h", 0.8269, 0.6538, 0.25]], "relaxed_in": "r²SCAN", "starting_structure": "a guess, made by putting other elements into another crystal's structure, and relaxing or resizing it with learned potentials"}, "ground_state": {"method": "r²SCAN", "program": "dft", "energy_above_hull_meV_per_atom": 0, "magnetic_order": "none"}, "notes_on_the_results": {"notes": ["The plasma frequency is 2.52 eV in the ab plane and 2.60 along c, with a root mean square of 2.55. On their own k-mesh, these sums have 0.43 states per eV and atom at the Fermi level.", "The resistivity times λ is 29.1 × 10⁻¹⁶ Ω m² in the ab plane and 29.7 along c, with a harmonic mean of 29.3."]}, "run_times": {"this_property": ["r²SCAN single point with band energies (12 atoms, 245 k-points, bands at 30 k-points): 24 s on 4 vCPUs (Intel Xeon).", "r²SCAN single point with band energies, 11 runs (12 atoms, 245 k-points): from 17 s (bands at 416 k-points) to 47 s (bands at 1,380 k-points) on 16 vCPUs, summing to 5.3 min.", "BoltzTraP2, band interpolation and Boltzmann transport, 6 runs (12 atoms): from 3 s (7 bands, 30 irreducible k-points) to 66 s (8 bands, 2,760 irreducible k-points) on 4 vCPUs (Intel Xeon), summing to 90 s.", "Together these used 92 vCPU-minutes."]}}